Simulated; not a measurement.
{"formula": "ScAl2B28", "space_group": "P1", "property": "Bader charges", "method": {"name": "r²SCAN, with Bader's analysis of the density", "program": "our DFT code", "known_error": "In our tests on over 100 crystals, our DFT code's and VASP's mean charges of an element differed by 0.01 e in the median, and by about 0.3 e at most, in perchlorates, where our DFT code's match a calculation with all the electrons."}, "notes": ["Sites are numbered by element in the order of the structure's list, and are given only where an element's atoms differ by 0.05 e or more.", "A Bader charge is not an oxidation state: in a salt it's usually smaller, and in an alloy it also counts how the atoms share the space.", "Our own script averages the atoms' charges, and gives any maximum of the density on a bond between two like atoms of a non-metal or metalloid to those atoms.", "The remaining notes are on the crystal's structure and ground state.", "In an intermetallic compound, boride, carbide or silicide of a transition metal, the gap in r²SCAN can be too wide as well as too narrow."], "caution": "The crystal's structure or ground state is in some doubt; see the notes after the results.", "values": {"mean_charges_e": {"Sc": 1.75, "Al": 2.22, "B": -0.22}, "charges_of_unlike_sites_e": {"Sc1": 1.81, "Sc2": 1.69, "Al1": 2.44, "Al2": 1.56, "Al3": 2.45, "Al4": 2.45, "B1": -0.26, "B2": -0.18, "B3": -0.08, "B4": -0.08, "B5": 0.04, "B6": -0.04, "B7": -0.2, "B8": -0.25, "B9": 0.07, "B10": -0.9, "B11": -0.08, "B12": -0.4, "B13": -0.19, "B14": -0.13, "B15": -0.19, "B16": -0.06, "B17": -0.89, "B18": -0.09, "B19": -0.43, "B20": 0.04, "B21": -0.42, "B22": -0.14, "B23": -0.17, "B24": -0.08, "B25": 0.04, "B26": -0.14, "B27": -0.17, "B28": -0.47, "B29": -0.21, "B30": -0.45, "B31": -0.13, "B32": -0.12, "B33": -0.11, "B34": -0.04, "B35": -0.48, "B36": -0.09, "B37": -0.12, "B38": -0.68, "B39": -0.11, "B40": -0.68, "B41": -0.06, "B42": -0.25, "B43": -0.15, "B44": -0.01, "B45": -0.69, "B46": -0.12, "B47": -0.13, "B48": -0.66, "B49": -0.27, "B50": -0.08, "B51": -0.08, "B52": -0.13, "B53": -0.09, "B54": -0.14, "B55": -0.19, "B56": -0.25}, "mean_basin_volumes_Å3": {"Sc": 10.2, "Al": 5.1, "B": 8.0}}, "structure": {"cell": {"a": 7.198, "b": 7.183, "c": 10.921, "alpha": 100.92, "beta": 102.98, "gamma": 111.59}, "sites": [["Sc", "1a", 0.0181, 0.0079, 0.0121], ["Sc", "1a", 0.4825, 0.8036, 0.6791], ["Al", "1a", 0.2327, 0.3963, 0.8365], ["Al", "1a", 0.5563, 0.0549, 0.5022], ["Al", "1a", 0.5136, 0.4142, 0.1023], ["Al", "1a", 0.7866, 0.4302, 0.3601], ["B", "1a", 0.0414, 0.3197, 0.3947], ["B", "1a", 0.0416, 0.1821, 0.241], ["B", "1a", 0.0478, 0.4448, 0.2651], ["B", "1a", 0.1194, 0.7719, 0.518], ["B", "1a", 0.1206, 0.0101, 0.4886], ["B", "1a", 0.125, 0.7848, 0.6849], ["B", "1a", 0.1304, 0.0337, 0.7628], ["B", "1a", 0.1336, 0.1713, 0.6393], ["B", "1a", 0.2001, 0.1768, 0.3971], ["B", "1a", 0.2014, 0.3765, 0.0225], ["B", "1a", 0.2038, 0.6029, 0.4327], ["B", "1a", 0.2093, 0.6347, 0.769], ["B", "1a", 0.2143, 0.3734, 0.1858], ["B", "1a", 0.2343, 0.802, 0.0493], ["B", "1a", 0.2749, 0.0149, 0.6488], ["B", "1a", 0.2953, 0.4386, 0.5119], ["B", "1a", 0.3, 0.1801, 0.9248], ["B", "1a", 0.3004, 0.2032, 0.2634], ["B", "1a", 0.3052, 0.4432, 0.6726], ["B", "1a", 0.3088, 0.6326, 0.2996], ["B", "1a", 0.38, 0.6509, 0.0551], ["B", "1a", 0.3805, 0.7813, 0.9311], ["B", "1a", 0.3872, 0.0292, 0.0133], ["B", "1a", 0.386, 0.0377, 0.1798], ["B", "1a", 0.3891, 0.8032, 0.2094], ["B", "1a", 0.462, 0.364, 0.4306], ["B", "1a", 0.4674, 0.6258, 0.4543], ["B", "1a", 0.4686, 0.4874, 0.3043], ["B", "1a", 0.5417, 0.19, 0.7404], ["B", "1a", 0.5444, 0.3293, 0.8952], ["B", "1a", 0.5458, 0.4498, 0.7659], ["B", "1a", 0.6218, 0.0111, 0.9883], ["B", "1a", 0.6247, 0.7768, 0.0179], ["B", "1a", 0.6262, 0.7855, 0.1856], ["B", "1a", 0.6305, 0.1659, 0.143], ["B", "1a", 0.6311, 0.033, 0.2651], ["B", "1a", 0.7024, 0.1842, 0.8966], ["B", "1a", 0.7047, 0.3797, 0.5245], ["B", "1a", 0.7097, 0.6098, 0.9352], ["B", "1a", 0.7141, 0.6397, 0.2744], ["B", "1a", 0.7166, 0.3803, 0.685], ["B", "1a", 0.7342, 0.8032, 0.5493], ["B", "1a", 0.7763, 0.0126, 0.1489], ["B", "1a", 0.7997, 0.4462, 0.0161], ["B", "1a", 0.8033, 0.1827, 0.4258], ["B", "1a", 0.806, 0.2153, 0.7633], ["B", "1a", 0.8097, 0.637, 0.8014], ["B", "1a", 0.8131, 0.4403, 0.1755], ["B", "1a", 0.8799, 0.6488, 0.5597], ["B", "1a", 0.8774, 0.7854, 0.4352], ["B", "1a", 0.8896, 0.0348, 0.513], ["B", "1a", 0.8888, 0.0458, 0.6797], ["B", "1a", 0.8877, 0.8093, 0.71], ["B", "1a", 0.9641, 0.3738, 0.932], ["B", "1a", 0.9694, 0.6314, 0.9583], ["B", "1a", 0.971, 0.4968, 0.8016]], "relaxed_in": "r²SCAN", "starting_structure": "a guess, made by putting other elements into another crystal's structure, and relaxing or resizing it with learned potentials"}, "ground_state": {"method": "r²SCAN", "program": "our DFT code", "energy_above_hull_meV_per_atom": 0, "magnetic_order": "none"}, "notes_on_the_results": {"notes": ["The remaining notes are on the crystal's structure and ground state.", "The crystal's relaxation moved far from the starting structure."]}, "run_times": {"this_property": ["Our DFT code, r²SCAN single point with Bader charges (62 atoms, 100 k-points): 76 s on 16 vCPUs (AMD EPYC)."]}}